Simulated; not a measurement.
{"property": "energy of slip along a plane", "host": "BAs", "host_structure": "zinc-blende", "slip": "slip by 1/6[1 1 -2] on (1 1 1), in the glide set", "condition": "2×10²⁰ free holes per cm³", "series": ["The slip by 1/6[1 1 -2] on (1 1 1), in the glide set in zinc-blende BAs, by free carriers"], "definition": "It's the generalised stacking-fault energy: the excess over the perfect crystal, for each unit of area, as the crystal above a plane slips on that below. Its highest value is the unstable fault energy, and isn't a dislocation's Peierls barrier. On the straight path the atoms and the cell relax only along the normal. No atom relaxes along the vector, and the plane keeps its smallest cell, so a lower route may exist. The carriers have a uniform background of opposite charge in place of dopants, in the neutral crystal's lattice. The smearing weakens their binding, and a deep level can draw only on the carriers of this short cell.", "method": "r²SCAN, with plane waves and PAW, in a leaning periodic cell of 16 atoms with no vacuum, and one slip plane in its 22 Å. The learned potential PET-MAD mapped 77 shifts, up to 0.7 Å to either side of the straight path, in the unstrained neutral crystal. It found no route over 4% lower, and r²SCAN's top fell by under 2% when it was shaken and freed sideways. The plane waves faded out smoothly about a cutoff of 390 eV, with Gaussian smearing of 0.1 eV, and energies are taken to zero width. It was relaxed on 11×11×1 k-points, and its energy is on 24×24×2. The DFT code's search for lower electronic states ran on each final structure, and included magnetic ones. HSE06, PBEsol and LDA repeated the highest points and the end as single points on r²SCAN's structures, at 300, 300 and 300 eV. The structures were scaled by 0.997 for PBEsol and 0.989 for LDA, which brings the pure host to that functional's own volume. HSE06 took the coarser mesh, and its energies add r²SCAN's change from that to the finer one. There is no spin–orbit coupling, and no vibration or temperature. Neighbours are listed out to 2.53 Å, or to 1.22 times the nearest one's distance if that is more.", "known_errors": "The energy of slip hasn't been checked against measurements. Cells half as long again moved six curves' tops by 0.3% on average. A search on a wider grid, with about four times the points, found no lower unbroken path for any of 20 curves drawn at random. The effect of strain or of carriers hasn't been checked against measurements.", "geometry_r2SCAN": {"vector_in_the_printed_cells_ang": [1.692, 0.977, 0.0], "its_length_ang": 1.953, "gap_between_the_atomic_planes_ang": 0.691}, "straight_path": {"highest_energy_mJ_per_m2": {"r2SCAN": 2402, "HSE06": 2515, "PBEsol": 2303, "LDA": 2371}, "agreement": "The methods agree on the sign. They span 212, or 9% of their mean size.", "its_share_of_the_vector": 0.5, "steepest_slope_r2SCAN_GPa": 40.33, "curve_r2SCAN": {"share_of_the_vector": [0.1, 0.2, 0.3, 0.4, 0.5, 0.6, 0.7, 0.8, 0.9, 1.0], "energy_mJ_per_m2": [354, 1091, 1802, 2257, 2402, 2254, 1817, 1123, 398, 56.4], "restoring_stress_GPa": [31.67, 40.22, 30.65, 15.4, -0.16, -14.92, -29.42, -39.55, -31.06, 0.0], "expansion_along_the_normal_ang": [0.03, 0.07, 0.13, 0.17, 0.18, 0.18, 0.15, 0.1, 0.07, 0.05], "shortest_distance_across_the_plane_ang": ["As–B 2.00", "As–B 1.96", "As–B 1.95", "As–B 1.94", "As–B 1.94", "As–B 1.94", "As–B 1.95", "As–B 1.96", "As–B 2.00", "As–B 2.08"]}, "at_the_highest_point_r2SCAN": {"on_the_coarser_mesh_mJ_per_m2": 2396, "nearest_inequivalent_atoms": [{"element": "As", "height_ang": -3.21, "neighbours_ang": "4 B at 2.072", "bader_charge_e": -0.19}, {"element": "B", "height_ang": -2.52, "neighbours_ang": "1 As at 2.050, 3 As at 2.072", "bader_charge_e": 0.25}, {"element": "As", "height_ang": -0.47, "neighbours_ang": "2 B at 1.937, 1 B at 2.050", "bader_charge_e": -0.39}, {"element": "B", "height_ang": 0.47, "neighbours_ang": "2 As at 1.937, 1 As at 2.025", "bader_charge_e": 0.31}, {"element": "As", "height_ang": 2.5, "neighbours_ang": "1 B at 2.025, 3 B at 2.072", "bader_charge_e": -0.19}, {"element": "B", "height_ang": 3.19, "neighbours_ang": "4 As at 2.072", "bader_charge_e": 0.22}], "cell_ang": [[3.383, 0.0, 0.0], [1.692, 2.93, 0.0], [-0.846, -0.488, 22.283]], "atoms_ang": ["B 1.692 0.977 0.301", "As 1.692 0.977 2.373", "B 3.383 1.953 3.063", "As 3.383 1.953 5.135", "B 0.000 0.000 5.826", "As 0.000 0.000 7.897", "B 1.692 0.977 8.589", "As 1.692 0.977 10.639", "B 4.229 2.442 11.584", "As 4.229 2.442 13.609", "B 0.846 0.488 14.301", "As 0.846 0.488 16.372", "B 2.537 1.465 17.061", "As 2.537 1.465 19.133", "B 4.229 2.442 19.822", "As 4.229 2.442 21.895"]}}, "energy_at_the_straight_path's_end_mJ_per_m2": {"r2SCAN": 56.4, "HSE06": 51.8, "PBEsol": 28.1, "LDA": 28.0}, "perfect_crystal_r2SCAN": {"space_group": "F-43m (216)", "unstrained_cell_to_which_the_indices_refer": {"a_ang": 4.785, "b_ang": 4.785, "c_ang": 4.785, "alpha": 90.0, "beta": 90.0, "gamma": 90.0}, "bulk_modulus_at_fixed_shape_and_sites_GPa": 141, "unstrained_gap_eV": 1.38, "atoms": [{"element": "B", "neighbours_ang": "4 As at 2.072", "bader_charge_e": 0.21}, {"element": "As", "neighbours_ang": "4 B at 2.072", "bader_charge_e": -0.21}]}, "run_times": ["r²SCAN relaxation of the perfect crystal, in the DFT code (2 atoms): 7 s on 8 vCPUs (AMD EPYC).", "a search of paths of slip on the learned potential PET-MAD (10 atoms): 24 s on 16 vCPUs (AMD EPYC).", "r²SCAN single points of the perfect crystal, in the DFT code (16 atoms): 244 s on 8 vCPUs (Intel Xeon).", "r²SCAN relaxations and single points along a slip, in the DFT code, 2 runs (16 atoms): 222 to 1,038 s each on 16 vCPUs (AMD EPYC 9755).", "HSE06 single points on r²SCAN's structures, in the DFT code (16 atoms): 172 s on 16 vCPUs (AMD EPYC).", "PBEsol search for the perfect crystal's volume, in the DFT code (2 atoms): 7 s on 8 vCPUs (AMD EPYC).", "PBEsol single points on r²SCAN's structures, in the DFT code (16 atoms): 71 s on 16 vCPUs (Intel Xeon).", "LDA search for the perfect crystal's volume, in the DFT code (2 atoms): 5 s on 8 vCPUs (Intel Xeon).", "LDA single points on r²SCAN's structures, in the DFT code (16 atoms): 76 s on 16 vCPUs (Intel Xeon)."]}